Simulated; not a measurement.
{"formula": "Rb3NaIrO6", "space_group": "R-3c", "property": "magnetic ordering temperature, exchange couplings and magnons", "method": {"name": "r²SCAN fit to collinear orders' energies, with a classical Monte Carlo", "program": "The DFT code and UppASD 6.0.2", "known_error": "On insulators in our tests, it came within a quarter of the measured ordering temperature for 8 of 17, and was mostly too high."}, "notes": ["These values belong to the calculated collinear order, which may well not be the real one, and another order would have others.", "The couplings are from the energies of collinear orders, with the relaxed crystal held. 10 runs were made, in cells of up to 44 atoms. The k-meshes have 48 to 125 points.", "The Curie–Weiss temperature is much rougher than an ordering temperature, and can have the wrong sign where couplings compete.", "With the same couplings, quantum spins S would have mean-field and Curie–Weiss temperatures (S + 1)/S times as large as these classical ones.", "The values leave out spin–orbit coupling.", "The remaining notes are on the crystal's structure and ground state.", "The magnetic orders were compared without spin–orbit coupling, which is strong on Ir, and can change which is lowest.", "r²SCAN can choose the wrong magnetic order, or give one to a crystal that really has none."], "caution": "Some of these results are doubtful; see the notes after them.", "structure": {"cell": {"a": 10.627, "c": 11.798}, "sites": [["Rb", "18e", 0.3543, 0, 0.25], ["Na", "6a", 0, 0, 0.25], ["Ir", "6b", 0, 0, 0], ["O", "36f", 0.0144, 0.1499, 0.4071]], "relaxed_in": "r²SCAN", "starting_structure": "a guess, made by putting other elements into another crystal's structure, and relaxing or resizing it with learned potentials"}, "values": {"neel_temperature_K": null}, "ground_state": {"method": "r²SCAN", "program": "dft", "energy_above_hull_meV_per_atom": 22, "magnetic_order": "antiferromagnetic"}, "notes_on_the_results": {"notes": ["The fit is too poor for any of the figures below to be given as a value. Such a misfit comes from couplings of more than two spins, from orbitals that are filled differently in different orders, or from longer couplings than could be fitted.", "They are fitted to E = −Σ J e·e over pairs of unit vectors, so a positive J favours parallel spins. There are 3 couplings, out to 7.3 Å, which take in those of longer bonds. The fit misses the energies by 0.87 meV per spin, where those energies span 14 meV per spin. The spins are Ir 1.0 μB, by the orders' net moments. In this method it is a metal, whose couplings can reach much further than these cells show, so the fit is rougher than an insulator's.", "The chief couplings in meV, each with the first atom's number of such neighbours and how their spins lie: Ir–Ir −5.96 (2 at 5.90 Å, opposed), +0.86 (6 at 6.44 Å, 33% opposed), +0.57 (6 at 7.29 Å, 67% opposed).", "All of one atom's couplings add up to: Ir +12.5 meV. In such a sum each counts as positive where it favours this order. In the model, parallel spins lie 7.9 meV per spin above this order, with the structure held.", "Cooled in UppASD, the model ends in a spiral or canted state, 0.41 meV per spin below this order. That gain is 6.1% of the cooled state's energy. In that state the Ir–Ir pairs at 6.44 Å that are opposed in this order have a mean cosine of +0.59, and the Ir–Ir pairs at 7.29 Å that are opposed in this order have a mean cosine of −0.31. The gain is under twice what the fit misses its own energies by, so it doesn't show which state is really lower.", "In a classical Monte Carlo (UppASD) the cooled state orders at 18 K, against 51 K in mean field. That state isn't the collinear order that was calculated. Moments this small change their size as they turn, which the model leaves out, so the temperatures may be wrong by a factor of two or more. The Curie–Weiss temperature is −13 K.", "The remaining notes are on the crystal's structure and ground state.", "Without a U, the gap in r²SCAN of a compound with moments on an open d shell can be several times too narrow."]}, "run_times": {"this_property": ["r²SCAN single point, 10 runs (spin-polarised): from 8 s (22 atoms, 5×5×5 k-mesh) to 91 s (44 atoms, 50 k-points) on 16 vCPUs, summing to 8.8 min.", "UppASD, classical Heisenberg Monte Carlo temperature scan with the model's ground state (4 spins and 28 couplings per cell, supercells of some thousands of spins): 46 s on 16 vCPUs (AMD EPYC).", "Together these used 2.6 vCPU-hours."]}}